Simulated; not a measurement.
{"formula": "Sr2Sb2S5", "space_group": "P2_1/c", "property": "effective masses", "method": {"name": "r²SCAN+rVV10 without spin–orbit coupling or phonons, as the bare bands' conductivity masses, averaged over each edge's carriers at 300 K", "program": "The DFT code and BoltzTraP2 26.3.1", "known_error": "In our tests against HSE06 with spin–orbit coupling, r²SCAN's mean masses were 8% off for the electrons of 12 semiconductors and 13% off for the holes of nine, which were mostly too light."}, "notes": ["A carrier's mass is the harmonic mean over directions.", "The distance to the next band is the least at one k-point, among the states within 0.1 eV of the edge.", "Spin–orbit coupling on its heavy atoms can change the masses markedly.", "Spin–orbit coupling splits a degenerate valence top, and can make the holes' density-of-states mass lighter.", "Values are capped at 50 mₑ. A heavier mass is only rough, and the interpolation's noise can make it far too light.", "Coordinates of k are in the reciprocal axes of the conventional cell.", "The remaining notes are on the crystal's structure and ground state.", "The gap in r²SCAN+rVV10 is typically 20 to 30% too narrow, by our tests."], "values": {"electron_mass_mₑ": 0.54, "electron_masses_by_direction_mₑ": {"along b": 0.19, "at 5° from a": 4.0, "at 5° from the normal to the ab plane": 15}, "electron_density_of_states_mass_mₑ": 3.0, "effective_density_of_conduction_states_at_300_K_per_cm3": 1.3e+20, "conduction_bottom_at": "zone-boundary point k = (0.5, 0.5, 0)", "distance_to_the_next_conduction_band_eV": 0.0, "hole_mass_mₑ": 0.83, "hole_masses_by_direction_mₑ": {"along c": 0.37, "along b": 1.2, "normal to the bc plane": "over 50"}, "hole_density_of_states_mass_mₑ": 2.2, "effective_density_of_valence_states_at_300_K_per_cm3": 8e+19, "valence_top_at": "zone-boundary point k = (0, 0.5, 0)", "distance_to_the_next_valence_band_eV": 0.0}, "structure": {"cell": {"a": 15.493, "b": 5.901, "c": 11.742, "beta": 110.46}, "sites": [["Sr", "4e", 0.1057, 0.1983, 0.3127], ["Sr", "4e", 0.3351, 0.2208, 0.1682], ["Sb", "4e", 0.1307, 0.7478, 0.5741], ["Sb", "4e", 0.3876, 0.6497, 0.9548], ["S", "4e", 0.1011, 0.7006, 0.2652], ["S", "4e", 0.1221, 0.1668, 0.0664], ["S", "4e", 0.2991, 0.7221, 0.1581], ["S", "4e", 0.3073, 0.2089, 0.4063], ["S", "4e", 0.4998, 0.0173, 0.6479]], "relaxed_in": "r²SCAN+rVV10", "starting_structure": "a guess, made by putting other elements into another crystal's structure, and relaxing or resizing it with learned potentials"}, "ground_state": {"method": "r²SCAN+rVV10", "program": "dft", "energy_above_hull_meV_per_atom": 2, "magnetic_order": "none"}, "notes_on_the_results": {"notes": ["Two bands meet at the conduction bottom, to within 5 meV.", "The valence band comes within 0.02 eV of its top at the zone-boundary point k = (0.5, 0.5, 0) too.", "Holes, whose edge lies at the zone-boundary point k = (0, 0.5, 0): 0.37 mₑ along c, 1.18 along b and 100 normal to the bc plane, with a harmonic mean of 0.83. Their band comes within 0.02 eV of that edge at the zone-boundary point k = (0.5, 0.5, 0), where the gap counts as direct. Their density-of-states mass, with all bands and valleys, is 2.17 mₑ. Two bands meet at the edge, to within 5 meV."]}, "run_times": {"this_property": ["r²SCAN+rVV10 single point with band energies, 7 runs (36 atoms, 12 k-points): from 8 s (bands at 2 k-points) to 4.6 min (bands at 320 k-points) on 16 vCPUs, summing to 12 min.", "BoltzTraP2, band interpolation and Boltzmann transport (36 atoms, 14 bands, 648 irreducible k-points): 17 s on 4 vCPUs (AMD EPYC).", "Together these used 3.2 vCPU-hours."]}}